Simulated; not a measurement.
{"series": "The cleavage of fcc crystals on (1 1 1), with C between sites, 1 in 4 cells", "what_changes": "the crystal", "about": "These values are gathered from the members' own records, and the series may have further members that aren't given here. A pair of members is compared in the methods that have both. The methods disagree on it if two put it in opposite orders, each by more than any stated margin, and it's otherwise too close to tell if one is within that margin. Signs are counted likewise. A percentage is null where the mean size is within the margin. Agreement between methods doesn't show that they're right.", "quantities": [{"quantity": "the change in the relaxed work of separation, in eV for each guest", "methods_and_checks": ["The work of separation is the energy to part the crystal at a cut, per unit area, and so is the sum of the two new faces' energies. The rigid one moves the two sides apart with no atom relaxed, and the traction is its slope with the opening. The relaxed work's change for each guest is the guest's energy on the new face less that in the crystal, which is the segregation energy in Rice and Wang's theory of embrittlement. A negative one weakens the crystal. The number of guests is fixed, as in a fast fracture, and every cell is neutral. r²SCAN relaxed a member in VASP 6.6.1 (a patched build), and any other functional is a single point on its structures, strained to its own lattice but for HSE06 and r²SCAN+rVV10. Values of this sort haven't been checked against measurements."], "members": [{"member": "Al", "r2SCAN": -0.19, "PBEsol": -0.09, "RPBE": -0.28, "r2SCAN+rVV10": -0.15}, {"member": "Rh", "note": "From either of two starts, a single point for PBEsol's value kept under half the moments of the state that it repeats, so it may be another magnetic state's. From either of two starts, a single point for RPBE's value kept under half the moments of the state that it repeats, so it may be another magnetic state's. r²SCAN gave the host's atoms at the faces moments of up to 0.57 μB, though the crystal isn't a magnet. It tends to overstate metals' magnetism.", "r2SCAN": -0.74, "PBEsol": -0.63, "RPBE": -0.63, "r2SCAN+rVV10": -0.74}, {"member": "Ir", "r2SCAN": -2.22, "PBEsol": -1.99, "RPBE": -1.99, "r2SCAN+rVV10": -2.22}], "agreement": {"margin": 0.03, "all methods": {"on_each_member's_sign": {"agree": 3, "disagree": 0}, "on_each_pair's_order": {"agree": 3, "disagree": 0}}, "PBEsol against r2SCAN": {"on_each_member's_sign": {"agree": 3, "disagree": 0}, "on_each_pair's_order": {"agree": 3, "disagree": 0}, "mean_difference": 0.147, "mean_absolute_difference_as_percent_of_the_mean_size": 14.0, "mean_absolute_difference_in_changes_between_members_as_percent_of_their_mean_size": 6.4}, "RPBE against r2SCAN": {"on_each_member's_sign": {"agree": 3, "disagree": 0}, "on_each_pair's_order": {"agree": 3, "disagree": 0}, "mean_difference": 0.0833, "mean_absolute_difference_as_percent_of_the_mean_size": 13.7, "mean_absolute_difference_in_changes_between_members_as_percent_of_their_mean_size": 15.8}, "r2SCAN+rVV10 against r2SCAN": {"on_each_member's_sign": {"agree": 3, "disagree": 0}, "on_each_pair's_order": {"agree": 3, "disagree": 0}, "mean_difference": 0.0133, "mean_absolute_difference_as_percent_of_the_mean_size": 1.3, "mean_absolute_difference_in_changes_between_members_as_percent_of_their_mean_size": 2.0}}}, {"quantity": "the change in the peak of the rigid traction, in per cent", "methods_and_checks": ["The work of separation is the energy to part the crystal at a cut, per unit area, and so is the sum of the two new faces' energies. The rigid one moves the two sides apart with no atom relaxed, and the traction is its slope with the opening. The relaxed work's change for each guest is the guest's energy on the new face less that in the crystal, which is the segregation energy in Rice and Wang's theory of embrittlement. A negative one weakens the crystal. The number of guests is fixed, as in a fast fracture, and every cell is neutral. r²SCAN relaxed a member in VASP 6.6.1 (a patched build), and any other functional is a single point on its structures, strained to its own lattice but for HSE06 and r²SCAN+rVV10. Values of this sort haven't been checked against measurements."], "members": [{"member": "Al", "r2SCAN": 8.3, "PBEsol": 25.0, "RPBE": 20.0, "r2SCAN+rVV10": 8.9}, {"member": "Rh", "note": "From either of two starts, a single point for PBEsol's value kept under half the moments of the state that it repeats, so it may be another magnetic state's. From either of two starts, a single point for RPBE's value kept under half the moments of the state that it repeats, so it may be another magnetic state's. r²SCAN gave the host's atoms at the faces moments of up to 0.57 μB, though the crystal isn't a magnet. It tends to overstate metals' magnetism.", "r2SCAN": 0.5, "PBEsol": 2.1, "RPBE": 4.6, "r2SCAN+rVV10": 0.1}, {"member": "Ir", "r2SCAN": -15.6, "PBEsol": -12.0, "RPBE": -12.6, "r2SCAN+rVV10": -14.9}], "agreement": {"margin": 1.0, "all methods": {"on_each_member's_sign": {"agree": 2, "disagree": 0, "too_close_to_tell": 1}, "on_each_pair's_order": {"agree": 3, "disagree": 0}}, "PBEsol against r2SCAN": {"on_each_member's_sign": {"agree": 2, "disagree": 0, "too_close_to_tell": 1}, "on_each_pair's_order": {"agree": 3, "disagree": 0}, "mean_difference": 7.3, "mean_absolute_difference_as_percent_of_the_mean_size": 89.8, "mean_absolute_difference_in_changes_between_members_as_percent_of_their_mean_size": 63.2}, "RPBE against r2SCAN": {"on_each_member's_sign": {"agree": 2, "disagree": 0, "too_close_to_tell": 1}, "on_each_pair's_order": {"agree": 3, "disagree": 0}, "mean_difference": 6.27, "mean_absolute_difference_as_percent_of_the_mean_size": 77.0, "mean_absolute_difference_in_changes_between_members_as_percent_of_their_mean_size": 36.4}, "r2SCAN+rVV10 against r2SCAN": {"on_each_member's_sign": {"agree": 2, "disagree": 0, "too_close_to_tell": 1}, "on_each_pair's_order": {"agree": 3, "disagree": 0}, "mean_difference": 0.3, "mean_absolute_difference_as_percent_of_the_mean_size": 7.0, "mean_absolute_difference_in_changes_between_members_as_percent_of_their_mean_size": 4.6}}}]}